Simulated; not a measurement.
{"material": "amorphous Ge₃₈S₆₂", "family": "chalcogenide glasses", "design": {"Ge": 38, "As": 0, "Sb": 0, "Si": 0, "Ga": 0, "chalcogens": {"S": 100}}, "nominal_atomic_percent": {"Ge": 38, "S": 62.0}, "method": "One small cell of this glass, which a learned potential quenched from the melt. r²SCAN-D3 in the DFT code relaxed the atoms without spin, in a cell whose volume the potential had set, and HSE06 was run on the result. A gap lies between a cell's highest filled and lowest empty levels at Γ. The gap without tail states leaves about four orbitals per hundred atoms out of each band. The formation energy is from the elements' crystals, with no correction. The quench is many orders of magnitude faster than any real melt's, and the glass has no hydrogen or pores, so a deposited film may be denser or lighter. This composition may crystallise or unmix when it is really melted. In tests r²SCAN-D3 lowered the potential's resting cells by 20 to 75 meV/atom, so the potential's structures are approximate.", "check_against_measurements": "None of these values has been checked against measurements.", "atoms_in_the_cell": {"Ge": 30, "S": 49}, "shows_crystalline_order": false, "formation_energy_ev_per_atom": -0.28, "r2scan_gap_ev": 1.454, "r2scan_gap_without_tail_states_ev": 2.323, "hse06_gap_ev": 2.106, "hse06_gap_without_tail_states_ev": 2.904, "relaxation": {"converged": true, "steps": 21, "energy_change_ev": -2.153, "largest_force_left_ev_per_angstrom": 0.044}, "structure_from_the_learned_potential": {"cubic_cell_side_angstrom": 12.861, "positions_angstrom": {"Ge": [[4.953, 0.403, 9.183], [6.065, 3.086, 1.299], [11.865, 2.554, 8.95], [4.559, 5.696, 7.769], [0.227, 10.612, 7.39], [8.011, 0.574, 2.723], [10.427, 2.834, 3.79], [5.78, 6.557, 0.675], [11.719, 5.952, 9.768], [11.97, 11.946, 3.152], [5.982, 3.66, 8.09], [5.456, 8.9, 3.426], [6.576, 0.728, 5.948], [0.383, 6.775, 2.33], [0.53, 2.051, 2.042], [5.755, 8.81, 6.972], [1.987, 9.549, 4.165], [7.001, 0.49, 12.129], [0.967, 12.655, 4.67], [12.141, 8.46, 12.104], [8.663, 0.86, 8.579], [9.013, 4.304, 6.958], [3.105, 10.418, 9.338], [5.576, 8.25, 10.376], [10.295, 6.427, 1.234], [1.031, 5.2, 8.036], [10.142, 0.208, 12.664], [10.55, 12.255, 9.335], [3.022, 4.607, 1.754], [11.367, 9.29, 2.931]], "S": [[6.569, 7.011, 2.726], [5.196, 1.267, 0.312], [11.468, 3.147, 1.759], [8.673, 1.851, 11.656], [9.979, 11.223, 11.208], [8.101, 2.752, 2.278], [3.517, 6.477, 0.585], [4.649, 0.295, 6.959], [6.148, 0.105, 3.833], [8.064, 12.052, 0.907], [0.975, 9.717, 9.3], [8.138, 12.318, 6.812], [1.232, 1.998, 4.168], [10.07, 0.383, 3.755], [6.524, 4.627, 12.641], [2.862, 11.58, 4.054], [3.709, 9.652, 7.31], [10.313, 2.203, 7.307], [5.171, 10.309, 1.913], [0.925, 9.025, 2.133], [10.892, 10.692, 7.73], [12.329, 0.631, 9.978], [10.528, 7.567, 10.634], [0.374, 9.142, 5.68], [6.904, 7.92, 12.137], [6.54, 12.087, 10.3], [5.985, 6.683, 6.363], [4.016, 9.617, 11.195], [0.954, 12.652, 6.922], [5.209, 2.487, 9.887], [11.276, 6.8, 3.441], [6.934, 2.972, 6.032], [11.831, 5.959, 7.519], [1.078, 6.0, 10.107], [6.985, 9.023, 8.823], [3.561, 7.997, 4.296], [4.715, 3.756, 2.942], [12.562, 6.191, 0.27], [1.998, 2.974, 0.597], [2.594, 5.883, 6.646], [6.649, 9.797, 5.179], [10.352, 8.832, 0.852], [7.889, 4.493, 8.953], [11.019, 3.94, 10.491], [2.941, 12.6, 9.84], [4.308, 6.505, 9.844], [0.988, 2.984, 8.001], [1.612, 5.276, 3.372], [0.184, 12.799, 1.325]]}}, "structure_relaxed_by_dft": {"cubic_cell_side_angstrom": 12.861, "positions_angstrom": {"Ge": [[5.083, 0.405, 9.182], [6.141, 3.288, 1.36], [11.981, 2.406, 9.27], [4.766, 5.582, 7.818], [12.86, 10.622, 7.284], [8.141, 0.705, 2.695], [11.177, 2.8, 3.923], [5.773, 6.757, 0.764], [11.867, 5.856, 10.005], [11.762, 11.918, 2.368], [6.31, 3.693, 8.13], [5.322, 9.066, 3.37], [6.822, 0.642, 5.956], [0.202, 6.676, 2.368], [0.574, 2.171, 1.773], [5.643, 8.873, 6.924], [1.906, 9.558, 4.187], [7.066, 0.613, 12.16], [0.472, 12.496, 4.362], [11.586, 9.125, 11.879], [8.683, 0.888, 8.533], [9.387, 4.283, 7.01], [3.036, 10.411, 9.25], [5.467, 8.243, 10.349], [10.318, 6.418, 0.76], [1.172, 5.009, 8.279], [10.167, 12.811, 12.677], [10.394, 12.075, 9.319], [3.035, 4.782, 1.804], [11.1, 9.145, 3.039]], "S": [[6.552, 7.197, 2.777], [5.297, 1.506, 0.296], [11.496, 3.206, 1.664], [8.882, 1.722, 11.684], [9.795, 10.912, 11.174], [8.136, 2.879, 2.298], [3.525, 6.577, 0.568], [4.966, 12.859, 6.999], [6.332, 0.141, 3.832], [8.005, 12.096, 0.949], [0.852, 10.0, 9.247], [8.578, 12.422, 6.596], [0.71, 1.981, 4.076], [10.211, 0.428, 3.609], [6.715, 4.891, 12.819], [2.536, 11.645, 3.94], [3.494, 9.382, 7.317], [10.557, 2.193, 7.531], [4.907, 10.375, 1.819], [0.687, 8.939, 2.298], [10.754, 10.326, 7.887], [12.207, 0.363, 10.152], [10.387, 7.287, 10.797], [0.271, 9.085, 5.666], [6.752, 8.156, 12.166], [6.516, 12.079, 10.487], [5.929, 6.731, 6.356], [3.828, 9.539, 11.113], [0.383, 12.697, 6.632], [5.223, 2.546, 9.729], [11.108, 6.62, 3.373], [6.978, 2.924, 6.097], [11.899, 5.712, 7.733], [1.222, 6.133, 10.197], [6.802, 9.185, 8.815], [3.506, 8.072, 4.363], [4.717, 3.886, 2.969], [12.678, 6.396, 0.256], [2.133, 3.182, 0.527], [2.747, 5.445, 6.795], [6.559, 9.853, 5.174], [10.106, 8.834, 0.887], [8.163, 4.552, 8.985], [11.293, 3.837, 10.836], [2.996, 12.632, 9.592], [4.584, 6.228, 9.939], [1.163, 2.798, 8.475], [1.595, 5.335, 3.429], [0.53, 0.121, 1.033]]}}, "run_times": ["a learned potential's quench at 0.5 K/ps in LAMMPS, 4 melts to a run, 4 runs (400 atoms): 5,753 to 7,668 s each on 4 vCPUs (AMD EPYC, Intel Xeon).", "a learned potential's quench of 6 small cells in LAMMPS (79 atoms): 331 s on 4 vCPUs (AMD EPYC).", "r²SCAN-D3 relaxation, 6 runs (79 atoms): 71 to 224 s each on 16 vCPUs (AMD EPYC, Intel Xeon).", "r²SCAN-D3 single point, 6 runs (79 atoms): 7 to 16 s each on 16 vCPUs (AMD EPYC, Intel Xeon).", "HSE06 single point, 6 runs (79 atoms): 19 to 30 s each on 16 vCPUs (AMD EPYC)."]}